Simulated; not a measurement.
{"material": "InTe", "space_group": "I4/mcm (140)", "method": "Plane-wave PAW DFT, on a perfect, fully ordered crystal, which may really be disordered, or stable only at another pressure or temperature. The main method, r²SCAN, relaxed it at 0 K within its space group, and searched its primitive cell for a lower electronic or magnetic state.", "no_result": "In r²SCAN it has a gap, of 0.21 eV on its k-mesh, and no Fermi surface was found, so no Hall coefficient was calculated.", "structure_in_r²SCAN": {"conventional_cell": {"lengths_A": [8.5986, 8.5986, 7.2098], "angles_deg": [90.0, 90.0, 90.0]}, "primitive_vectors_A": [[-4.2993, 4.2993, 3.6049], [4.2993, -4.2993, 3.6049], [4.2993, 4.2993, -3.6049]], "fractional_sites": [["In", 0.25, 0.25, 0.0], ["In", 0.75, 0.75, 0.0], ["In", 0.75, 0.25, 0.5], ["In", 0.25, 0.75, 0.5], ["Te", 0.6795, 0.1795, 0.859], ["Te", 0.3205, 0.8205, 0.141], ["Te", 0.1795, 0.3205, 0.5], ["Te", 0.8205, 0.6795, 0.5]]}, "run_times": ["r²SCAN relaxation of the crystal, with a search for lower electronic states, in the DFT code (8 atoms): 310 s on 32 vCPUs (Intel Xeon).", "r²SCAN Fermi sheets at 0 K, with their orbits in a magnetic field, in the DFT code (8 atoms): 14 s on 16 vCPUs (AMD EPYC)."]}